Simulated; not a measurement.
{"series": "N₂ molecules in amorphous In–Ga–Zn oxides with In:Zn = 1:1", "what_changes": "Ga's share of the cations, and the rate of cooling where the members' names differ in it", "about": "These values are gathered from the members' own records, and the series may have further members that aren't given here. A pair of members is compared in the methods that have both. The methods disagree on it if two put it in opposite orders, each by more than any stated margin, and it's otherwise too close to tell if one is within that margin. Signs are counted likewise. A percentage is null where the mean size is within the margin. Agreement between methods doesn't show that they're right.", "quantities": [{"quantity": "the mean over sites of the barrier of the lowest hop found at charge 0 (N₂ moves to another place), in eV", "methods_and_checks": ["Plane-wave PAW DFT in our DFT code, in periodic amorphous cells of about 72 metal atoms that a learned potential quenched and r²SCAN relaxed. r²SCAN found the structures, and the hybrids are single points there. DD-PBE0 has 1/ε∞ of exact exchange, and HISS is a double range-separated hybrid. Each site is an O that was chosen beside its cell's widest void. \"HSE06, relaxed\" is no single point, but has each structure converged again in HSE06. At each charge DFT relaxed starting structures about the site. Where a first round of those gave a form of the wanted sort, with an even number of electrons, a learned potential proposed more. The lowest form of that sort was taken, which needn't be the lowest in the cell. Where hops were searched, it then settled, step by step, into any lower minimum that it reaches with its charge kept, either over less than 0.2 eV or, if that minimum is no hop away, by a way no higher than its lowest hop. The film wasn't annealed about it. Only whole, neutral N₂ was searched. The first starts lay within about 3.5 Å of the chosen O, and were followed wherever they relaxed to. No dispersion correction was added, which would lower a molecule's energy in the film. Its turning and rattling are treated as harmonic vibrations, which is crude in a wide void. A hop moves the defect by over 1.5 Å, or changes which anions are bonded to each other. It keeps its charge all the way, and in r²SCAN has a barrier back of at least 0.15 eV. Ways on which the charge leaves for a band weren't aimed at, and don't count. A hop may only cross the void that it's in, and leaving that can take several times as much, so the lowest doesn't show how mobile it is. It starts beside its cell's widest void, so the barriers to leaving that are probably higher than those between narrower places. A hop's barrier is r²SCAN's highest saddle over the start, with no zero-point energy or correction for images. Where it has several, those within 0.1 eV of that one were tested too, and some lower ones, as where its prefactor is large. Its rate adds the waiting time over any of them that lengthens the wait by a quarter or more in some method. An untested one may still be the slowest. A rate is along that one way, and counts no time in any minimum but the start. A hop's end may fall further. A single hop may be undone, so these aren't the activation energies of diffusion. A hop is a site's lowest of its sort in r²SCAN, even where the defect would sooner ionise. A site has no value where none of that sort was converged, and may have none where its search suggests a lower one, so those that have one needn't be typical. Nor has it one in a method in which the hop is shallow, with a filled level at its start or a counted saddle over the conduction edge or within 0.3 eV of it. Of a site's hops that end with the same sort of bonds among anions, only the lowest counts, and none does where a lower way was left unjoined. Two sites that lead to one form and hop count once. The methods share their sites, so they can agree on a difference that is only the sites' scatter. At 14 sites of seven such defects in two compositions, r²SCAN's search was repeated with about twice the starts and paths. Two, of F and Cl in an O's place, found lower starts and hadn't ended. Of the others' 14 lowest barriers, eight stayed within 0.05 eV, and six fell, by 3 to 23%, so a lower hop is often missed. Converged again in cells four times as large, in r²SCAN at the lower cutoff, 13 barriers moved by 0.06 eV (root mean square; 4% of their mean), and one of them by about 20%. Another, which moves 26 atoms, didn't converge there. At the same structures, 94 r²SCAN barriers, none of them O₂'s, differed in VASP by 0.05 eV (root mean square; 4% of their mean), and the oxide ion's by 9%. Against the RPA at the same structures, 131 barriers of F, Cl, N₂ and the oxide ion differed by 8% in r²SCAN, 4% in HSE06, 5% in DD-PBE0 and 14% in HISS (root mean squares, over their mean of 1.3 eV). These defects' prefactors weren't tested, and nor was the harmonic approximation. We know of no measured barrier or rate that is surely this defect's, so these values are unchecked."], "members": [{"member": "In:Ga:Zn = 1:0:1, cooled at 10 K/ps", "note": "Over 6 of 7 sites, with a standard error of about 0.35.", "r²SCAN": 1.64, "HSE06": 1.62, "DD-PBE0": 1.62, "HISS": 1.65, "HSE06, relaxed": 1.62}, {"member": "In:Ga:Zn = 2:1:2, cooled at 10 K/ps", "note": "Over 6 of 7 sites, with a standard error of about 0.27.", "r²SCAN": 1.29, "HSE06": 1.34, "DD-PBE0": 1.34, "HISS": 1.4, "HSE06, relaxed": 1.36}, {"member": "In:Ga:Zn = 1:1:1, cooled at 10 K/ps", "note": "Over 8 of 8 sites, with a standard error of about 0.32.", "r²SCAN": 1.63, "HSE06": 1.68, "DD-PBE0": 1.68, "HISS": 1.76, "HSE06, relaxed": 1.67}, {"member": "In:Ga:Zn = 1:2:1, cooled at 10 K/ps", "note": "Over 7 of 8 sites, with a standard error of about 0.35.", "r²SCAN": 2.06, "HSE06": 2.14, "DD-PBE0": 2.14, "HISS": 2.21, "HSE06, relaxed": 2.14}, {"member": "In:Ga:Zn = 1:4:1, cooled at 10 K/ps", "note": "Over 6 of 8 sites, with a standard error of about 0.32. Those that have it needn't be typical.", "r²SCAN": 1.89, "HSE06": 1.92, "DD-PBE0": 1.92, "HISS": 1.99, "HSE06, relaxed": 1.92}], "agreement": {"margin": 0.5, "all methods": {"on_each_member's_sign": {"agree": 5, "disagree": 0}, "on_each_pair's_order": {"agree": 2, "disagree": 0, "too_close_to_tell": 8}}, "HSE06 against r²SCAN": {"on_each_member's_sign": {"agree": 5, "disagree": 0}, "on_each_pair's_order": {"agree": 2, "disagree": 0, "too_close_to_tell": 8}, "mean_difference": 0.038, "mean_absolute_difference_as_percent_of_the_mean_size": 2.7, "mean_absolute_difference_in_changes_between_members_as_percent_of_their_mean_size": null}, "DD-PBE0 against r²SCAN": {"on_each_member's_sign": {"agree": 5, "disagree": 0}, "on_each_pair's_order": {"agree": 2, "disagree": 0, "too_close_to_tell": 8}, "mean_difference": 0.038, "mean_absolute_difference_as_percent_of_the_mean_size": 2.7, "mean_absolute_difference_in_changes_between_members_as_percent_of_their_mean_size": null}, "HISS against r²SCAN": {"on_each_member's_sign": {"agree": 5, "disagree": 0}, "on_each_pair's_order": {"agree": 2, "disagree": 0, "too_close_to_tell": 8}, "mean_difference": 0.1, "mean_absolute_difference_as_percent_of_the_mean_size": 5.9, "mean_absolute_difference_in_changes_between_members_as_percent_of_their_mean_size": null}, "HSE06, relaxed against r²SCAN": {"on_each_member's_sign": {"agree": 5, "disagree": 0}, "on_each_pair's_order": {"agree": 2, "disagree": 0, "too_close_to_tell": 8}, "mean_difference": 0.04, "mean_absolute_difference_as_percent_of_the_mean_size": 2.8, "mean_absolute_difference_in_changes_between_members_as_percent_of_their_mean_size": null}}}, {"quantity": "the mean over sites of log10 of the rate per second of the lowest hop found at charge 0 (N₂ moves to another place), at 400 °C", "methods_and_checks": ["Plane-wave PAW DFT in our DFT code, in periodic amorphous cells of about 72 metal atoms that a learned potential quenched and r²SCAN relaxed. r²SCAN found the structures, and the hybrids are single points there. DD-PBE0 has 1/ε∞ of exact exchange, and HISS is a double range-separated hybrid. Each site is an O that was chosen beside its cell's widest void. \"HSE06, relaxed\" is no single point, but has each structure converged again in HSE06. At each charge DFT relaxed starting structures about the site. Where a first round of those gave a form of the wanted sort, with an even number of electrons, a learned potential proposed more. The lowest form of that sort was taken, which needn't be the lowest in the cell. Where hops were searched, it then settled, step by step, into any lower minimum that it reaches with its charge kept, either over less than 0.2 eV or, if that minimum is no hop away, by a way no higher than its lowest hop. The film wasn't annealed about it. Only whole, neutral N₂ was searched. The first starts lay within about 3.5 Å of the chosen O, and were followed wherever they relaxed to. No dispersion correction was added, which would lower a molecule's energy in the film. Its turning and rattling are treated as harmonic vibrations, which is crude in a wide void. A hop moves the defect by over 1.5 Å, or changes which anions are bonded to each other. It keeps its charge all the way, and in r²SCAN has a barrier back of at least 0.15 eV. Ways on which the charge leaves for a band weren't aimed at, and don't count. A hop may only cross the void that it's in, and leaving that can take several times as much, so the lowest doesn't show how mobile it is. It starts beside its cell's widest void, so the barriers to leaving that are probably higher than those between narrower places. A hop's barrier is r²SCAN's highest saddle over the start, with no zero-point energy or correction for images. Where it has several, those within 0.1 eV of that one were tested too, and some lower ones, as where its prefactor is large. Its rate adds the waiting time over any of them that lengthens the wait by a quarter or more in some method. An untested one may still be the slowest. A rate is along that one way, and counts no time in any minimum but the start. A hop's end may fall further. A single hop may be undone, so these aren't the activation energies of diffusion. A hop is a site's lowest of its sort in r²SCAN, even where the defect would sooner ionise. A site has no value where none of that sort was converged, and may have none where its search suggests a lower one, so those that have one needn't be typical. Nor has it one in a method in which the hop is shallow, with a filled level at its start or a counted saddle over the conduction edge or within 0.3 eV of it. Of a site's hops that end with the same sort of bonds among anions, only the lowest counts, and none does where a lower way was left unjoined. Rates are from harmonic transition-state theory with quantum modes and no thermal expansion, times Skodje and Truhlar's tunnelling factor for a parabolic barrier. A prefactor is one saddle's rate divided by exp(−barrier/kT), so it includes the zero-point energy, which the barrier leaves out. Every method's rate has r²SCAN's prefactor, in which any other mode within 15 cm⁻¹ of zero counts as 15. Two sites that lead to one form and hop count once. The methods share their sites, so they can agree on a difference that is only the sites' scatter. At 14 sites of seven such defects in two compositions, r²SCAN's search was repeated with about twice the starts and paths. Two, of F and Cl in an O's place, found lower starts and hadn't ended. Of the others' 14 lowest barriers, eight stayed within 0.05 eV, and six fell, by 3 to 23%, so a lower hop is often missed. Converged again in cells four times as large, in r²SCAN at the lower cutoff, 13 barriers moved by 0.06 eV (root mean square; 4% of their mean), and one of them by about 20%. Another, which moves 26 atoms, didn't converge there. At the same structures, 94 r²SCAN barriers, none of them O₂'s, differed in VASP by 0.05 eV (root mean square; 4% of their mean), and the oxide ion's by 9%. Against the RPA at the same structures, 131 barriers of F, Cl, N₂ and the oxide ion differed by 8% in r²SCAN, 4% in HSE06, 5% in DD-PBE0 and 14% in HISS (root mean squares, over their mean of 1.3 eV). These defects' prefactors weren't tested, and nor was the harmonic approximation. We know of no measured barrier or rate that is surely this defect's, so these values are unchecked."], "members": [{"member": "In:Ga:Zn = 1:0:1, cooled at 10 K/ps", "note": "Over 6 of 7 sites, with a standard error of about 2.61.", "r²SCAN": 0.6, "HSE06": 0.8, "DD-PBE0": 0.8, "HISS": 0.5, "HSE06, relaxed": 0.8}, {"member": "In:Ga:Zn = 2:1:2, cooled at 10 K/ps", "note": "Over 5 of 7 sites, with a standard error of about 2.42. Those that have it needn't be typical.", "r²SCAN": 3.4, "HSE06": 3.1, "DD-PBE0": 3.1, "HISS": 3.0, "HSE06, relaxed": 3.0}, {"member": "In:Ga:Zn = 1:1:1, cooled at 10 K/ps", "note": "Over 8 of 8 sites, with a standard error of about 2.35.", "r²SCAN": 0.0, "HSE06": -0.4, "DD-PBE0": -0.4, "HISS": -1.0, "HSE06, relaxed": -0.4}, {"member": "In:Ga:Zn = 1:2:1, cooled at 10 K/ps", "note": "Over 7 of 8 sites, with a standard error of about 2.49.", "r²SCAN": -3.0, "HSE06": -3.6, "DD-PBE0": -3.6, "HISS": -4.1, "HSE06, relaxed": -3.6}, {"member": "In:Ga:Zn = 1:4:1, cooled at 10 K/ps", "note": "Over 6 of 8 sites, with a standard error of about 2.65. Those that have it needn't be typical.", "r²SCAN": -1.6, "HSE06": -1.8, "DD-PBE0": -1.8, "HISS": -2.3, "HSE06, relaxed": -1.8}], "agreement": {"margin": 3.75, "all methods": {"on_each_member's_sign": {"agree": 0, "disagree": 0, "too_close_to_tell": 5}, "on_each_pair's_order": {"agree": 2, "disagree": 0, "too_close_to_tell": 8}}, "HSE06 against r²SCAN": {"on_each_member's_sign": {"agree": 0, "disagree": 0, "too_close_to_tell": 5}, "on_each_pair's_order": {"agree": 2, "disagree": 0, "too_close_to_tell": 8}, "mean_difference": -0.26, "mean_absolute_difference_as_percent_of_the_mean_size": null, "mean_absolute_difference_in_changes_between_members_as_percent_of_their_mean_size": null}, "DD-PBE0 against r²SCAN": {"on_each_member's_sign": {"agree": 0, "disagree": 0, "too_close_to_tell": 5}, "on_each_pair's_order": {"agree": 2, "disagree": 0, "too_close_to_tell": 8}, "mean_difference": -0.26, "mean_absolute_difference_as_percent_of_the_mean_size": null, "mean_absolute_difference_in_changes_between_members_as_percent_of_their_mean_size": null}, "HISS against r²SCAN": {"on_each_member's_sign": {"agree": 0, "disagree": 0, "too_close_to_tell": 5}, "on_each_pair's_order": {"agree": 2, "disagree": 0, "too_close_to_tell": 8}, "mean_difference": -0.66, "mean_absolute_difference_as_percent_of_the_mean_size": null, "mean_absolute_difference_in_changes_between_members_as_percent_of_their_mean_size": null}, "HSE06, relaxed against r²SCAN": {"on_each_member's_sign": {"agree": 0, "disagree": 0, "too_close_to_tell": 5}, "on_each_pair's_order": {"agree": 2, "disagree": 0, "too_close_to_tell": 8}, "mean_difference": -0.28, "mean_absolute_difference_as_percent_of_the_mean_size": null, "mean_absolute_difference_in_changes_between_members_as_percent_of_their_mean_size": null}}}, {"quantity": "the mean over sites of the formation energy at charge 0, in eV", "methods_and_checks": ["Plane-wave PAW DFT in our DFT code, in periodic amorphous cells of about 72 metal atoms that a learned potential quenched and r²SCAN relaxed. r²SCAN found the structures, and the hybrids are single points there. DD-PBE0 has 1/ε∞ of exact exchange, and HISS is a double range-separated hybrid. Each site is an O that was chosen beside its cell's widest void. \"HSE06, relaxed\" is no single point, but has each structure converged again in HSE06. At each charge DFT relaxed starting structures about the site. Where a first round of those gave a form of the wanted sort, with an even number of electrons, a learned potential proposed more. The lowest form of that sort was taken, which needn't be the lowest in the cell. Where hops were searched, it then settled, step by step, into any lower minimum that it reaches with its charge kept, either over less than 0.2 eV or, if that minimum is no hop away, by a way no higher than its lowest hop. The film wasn't annealed about it. Only whole, neutral N₂ was searched. The first starts lay within about 3.5 Å of the chosen O, and were followed wherever they relaxed to. No dispersion correction was added, which would lower a molecule's energy in the film. Its turning and rattling are treated as harmonic vibrations, which is crude in a wide void. A formation energy counts from the free molecule at rest. A site that has no such form, as one that traps nothing, has no value. Two sites that lead to one form count once. The methods share their sites, so they can agree on a difference that is only the sites' scatter. At 30 sites of ten such defects in three compositions, r²SCAN's search was repeated with up to twice the starts and other random shakes. Of their 55 forms, 51 kept their energy within 0.05 eV. The other four differed by 0.3 to 0.5 eV (20 to 35% of r²SCAN's mean gap), two each way, so a search can miss a lower form. In cells four times as large, relaxed again in r²SCAN at the lower cutoff and with no new search, 55 formation energies moved by 0.13 eV, and 39 levels by 0.12 (root mean squares; both about 9% of that gap). Those of charged added O, of two holes and of two trapped electrons moved by up to 0.5. At the same structures, 16 r²SCAN levels differed in VASP by 0.04 eV, and 47 formation energies by 0.08 (root mean squares; 3 and 6% of that gap). No energy or level of this defect in an amorphous film was compared with a measurement, so those and their trends with composition are unchecked."], "members": [{"member": "In:Ga:Zn = 1:0:1, cooled at 10 K/ps", "note": "Over 7 of 7 sites, with a standard error of about 0.17. Hops were searched at 7 sites, which lets a form settle lower.", "r²SCAN": 1.26, "HSE06": 1.7, "DD-PBE0": 1.68, "HISS": 1.57, "HSE06, relaxed": 1.69}, {"member": "In:Ga:Zn = 2:1:2, cooled at 10 K/ps", "note": "Over 6 of 7 sites, with a standard error of about 0.19. Hops were searched at 7 sites, which lets a form settle lower.", "r²SCAN": 0.85, "HSE06": 1.23, "DD-PBE0": 1.2, "HISS": 1.09, "HSE06, relaxed": 1.21}, {"member": "In:Ga:Zn = 1:1:1, cooled at 10 K/ps", "note": "Over 8 of 8 sites, with a standard error of about 0.19. Hops were searched at 8 sites, which lets a form settle lower.", "r²SCAN": 0.83, "HSE06": 1.2, "DD-PBE0": 1.17, "HISS": 1.07, "HSE06, relaxed": 1.2}, {"member": "In:Ga:Zn = 1:2:1, cooled at 10 K/ps", "note": "Over 8 of 8 sites, with a standard error of about 0.09. Hops were searched at 7 sites, which lets a form settle lower.", "r²SCAN": 0.74, "HSE06": 1.08, "DD-PBE0": 1.03, "HISS": 0.91, "HSE06, relaxed": 1.08}, {"member": "In:Ga:Zn = 1:4:1, cooled at 10 K/ps", "note": "Over 7 of 8 sites, with a standard error of about 0.18. Hops were searched at 8 sites, which lets a form settle lower.", "r²SCAN": 1.07, "HSE06": 1.45, "DD-PBE0": 1.41, "HISS": 1.32, "HSE06, relaxed": 1.45}], "agreement": {"margin": 0.27, "all methods": {"on_each_member's_sign": {"agree": 5, "disagree": 0}, "on_each_pair's_order": {"agree": 4, "disagree": 0, "too_close_to_tell": 6}}, "HSE06 against r²SCAN": {"on_each_member's_sign": {"agree": 5, "disagree": 0}, "on_each_pair's_order": {"agree": 4, "disagree": 0, "too_close_to_tell": 6}, "mean_difference": 0.382, "mean_absolute_difference_as_percent_of_the_mean_size": 40.2, "mean_absolute_difference_in_changes_between_members_as_percent_of_their_mean_size": null}, "DD-PBE0 against r²SCAN": {"on_each_member's_sign": {"agree": 5, "disagree": 0}, "on_each_pair's_order": {"agree": 4, "disagree": 0, "too_close_to_tell": 6}, "mean_difference": 0.348, "mean_absolute_difference_as_percent_of_the_mean_size": 36.6, "mean_absolute_difference_in_changes_between_members_as_percent_of_their_mean_size": null}, "HISS against r²SCAN": {"on_each_member's_sign": {"agree": 5, "disagree": 0}, "on_each_pair's_order": {"agree": 4, "disagree": 0, "too_close_to_tell": 6}, "mean_difference": 0.242, "mean_absolute_difference_as_percent_of_the_mean_size": 25.5, "mean_absolute_difference_in_changes_between_members_as_percent_of_their_mean_size": null}, "HSE06, relaxed against r²SCAN": {"on_each_member's_sign": {"agree": 5, "disagree": 0}, "on_each_pair's_order": {"agree": 4, "disagree": 0, "too_close_to_tell": 6}, "mean_difference": 0.376, "mean_absolute_difference_as_percent_of_the_mean_size": 39.6, "mean_absolute_difference_in_changes_between_members_as_percent_of_their_mean_size": null}}}]}